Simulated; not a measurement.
{"formula": "La2CuGaAl6", "space_group": "P4mm", "property": "orbital make-up of the electronic states", "method": {"name": "r²SCAN, with Löwdin's projections of the states", "program": "our DFT code", "known_error": "In our tests on 61 crystals, our DFT code and VASP agreed within 0.05 eV on a centre and 1 point on a share nine times in ten, but another choice of orbitals often changes a share by 10 to 60% of itself, and typically moves a centre by 0.1 eV, or by 0.3 for an early metal's d and 0.7 for a metal's p."}, "notes": ["Our DFT code projects the states on free atoms' orbitals, made orthogonal by Löwdin's method, and our own script averages over energy, so counts and shares are approximate.", "A shell's centre is the mean energy of the middle 80% of its filled states, over all its element's atoms, and its marks are the means around their 10% and 90% points. Its count includes its share of the bonds, so a formally empty shell has one too.", "Energies are from the Fermi level, and states are counted down to −12 eV, or −17 for La 5d, Ga 4s, Ga 4p and Al 3p. A shell may have gaps between its marks, so its centre is a mean and needn't be a level. Weight in a distant band can pull a mark far out, and the centre too.", "Densities of states are of both spins, and are converged to about 5%, except beside narrow peaks and in dips. Those at the Fermi level are averaged over about 0.1 eV, so beside a steep edge they take in its tail.", "The rest of the states lies in shells that aren't named, such as most elements' outer s, or in no orbital, as between the atoms. Most metals' empty p shells aren't projected on, so their neighbours' counts and shares take in part of that weight.", "The d shell of La is wide enough to take in part of the neighbours' states, so its weight in the filled states and at the Fermi level can be too high.", "The f shell of La is empty in the free atom, so its count is mixed in from other states, and its weight in the filled states and at the Fermi level depends much on the projection."], "structure": {"cell": {"a": 4.296, "c": 10.889}, "sites": [["La", "1a", 0, 0, 0], ["La", "1b", 0.5, 0.5, 0.4973], ["Cu", "1a", 0, 0, 0.3752], ["Ga", "1b", 0.5, 0.5, 0.8834], ["Al", "1a", 0, 0, 0.5984], ["Al", "1b", 0.5, 0.5, 0.1138], ["Al", "2c", 0.5, 0, 0.2586], ["Al", "2c", 0.5, 0, 0.7457]], "relaxed_in": "r²SCAN", "starting_structure": "a guess, made by putting other elements into another crystal's structure, and relaxing or resizing it with learned potentials"}, "values": {"filled_shells": {"La 5d": {"electrons_per_atom": 2.3, "centre_eV": -2.48, "lower_mark_eV": -6.4, "upper_mark_eV": -0.6}, "La 4f": {"electrons_per_atom": 0.2, "centre_eV": -1.68, "lower_mark_eV": -4.6, "upper_mark_eV": -0.2}, "Cu 3d": {"electrons_per_atom": 9.7, "centre_eV": -3.78, "lower_mark_eV": -4.3, "upper_mark_eV": -3.0}, "Ga 4s": {"electrons_per_atom": 1.0, "centre_eV": -7.43, "lower_mark_eV": -9.6, "upper_mark_eV": -3.2}, "Ga 4p": {"electrons_per_atom": 2.3, "centre_eV": -3.39, "lower_mark_eV": -6.8, "upper_mark_eV": -1.1}, "Al 3p": {"electrons_per_atom": 2.1, "centre_eV": -3.37, "lower_mark_eV": -7.5, "upper_mark_eV": -1.0}}, "states_at_the_fermi_level_per_eV_per_atom": 0.28, "mean_states_per_eV_per_atom_in_ranges_from_the_fermi_level": {"−1.5 to 0 eV": 0.34, "−0.3 to 0 eV": 0.27, "0 to 0.3 eV": 0.4, "0 to 1.5 eV": 0.55}, "shares_at_the_fermi_level_percent": {"Al 3p": 34, "La 5d": 28, "Ga 4p": 8, "La 4f": 7, "Ga 4s": 3, "Cu 3d": 2, "the rest": 17}, "states_at_the_fermi_level_per_eV_per_atom_of_its_element": {"La 5d": 0.39, "La 4f": 0.1, "Cu 3d": 0.051, "Ga 4s": 0.084, "Ga 4p": 0.22, "Al 3p": 0.16}}, "ground_state": {"method": "r²SCAN", "program": "our DFT code", "energy_above_hull_meV_per_atom": 0, "magnetic_order": "none"}, "notes_on_the_results": {"notes": ["Within 1.5 eV of the Fermi level the density of states, per eV and atom and averaged over about 0.1 eV, is highest (0.93) at the upper end of that range. Within 1.5 eV of the Fermi level it is lowest (0.21) at −0.45 eV."]}, "run_times": {"this_property": ["Our DFT code, r²SCAN single point with density of states (10 atoms, 256 k-points, 1,350-point k-mesh for the density of states): 22 s on 16 vCPUs (AMD EPYC)."]}}